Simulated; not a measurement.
{"material": "Cmc2₁ Sr₂Nb₂O₇(010) on P-4m2 HgCdTe₂(100) [zincblende (110)]", "family": "junctions of semiconductors and insulators", "design": {"substrate": "HgCdTe2", "film": "Sr2Nb2O7", "fit": 1}, "method": "One abrupt interface between two stoichiometric slabs in vacuum, at 0 K, with the film strained to the substrate. Indices are on the axes of each space group's standard setting. Each crystal was relaxed beforehand in r²SCAN+rVV10 in VASP. The learned potential PET-MAD ranked its faces and endings, and with D3 chose the arrangement, and but for magnetic metals and some other magnets set the film's thinning and inner displacements and each slab's far face, which DFT holds as they are. r²SCAN+rVV10 in our DFT code (PAW, 480 eV, dipole correction) relaxed up to 6 Å on each side of the interface, and the same atoms of each slab alone, for up to three pairs of endings. The values are those of the pair with the highest work of separation less the cost of its two cuts, which is the potential's less what the bare slabs gain in DFT. Band edges are those of the unstrained bulk crystals in HSE06, plus any spin–orbit shift from r²SCAN in VASP, lined up by the atoms' potentials in each slab's middle, and followed to the interface along any field there.", "check_against_measurements": {"summary": "The valence offsets were compared with published measurements on 103 pairs, whatever face was measured, and the conduction offsets on 40, many of them derived from measured gaps. They were 0.91 and 0.93 eV off (root mean square). Half of the valence offsets were within 0.38 eV, but 19 missed by over 1 eV, and the worst by 3.9 eV. Sorted afterwards, those with a face that is said to be made neutral by a partly filled plane, or with a warning of a field, did no better than predicting no change, and those with a gap of over 6 eV were about 1.2 eV off. The work and the dipole are unchecked. About a fifth of the library was added after this comparison: most of its magnets, ordered alloys and semimetals, every crystal of over 24 atoms, and those with Pr, Nd or a noble gas.", "properties": {"valence offset": {"bar": "missed, with a mean error in a change of 0.92 eV, against a bar of 0.35 and 1.76 for predicting no change", "least_change_taken_as_resolved": "0.95 eV"}, "conduction offset": {"bar": "missed, with a mean error in a change of 0.70 eV, against a bar of 0.35 and 1.42 for predicting no change", "least_change_taken_as_resolved": "0.95 eV"}}}, "known_limit": "Our DFT code often warns that a k-mesh, which is shifted off Γ, lacks the crystal's symmetry. For 107 bulk crystals with that warning, the HSE06 gaps were within 0.1 eV of VASP's. Its effect on the slabs is untested.", "warnings": ["Spin–orbit coupling may close or invert HgCdTe₂'s gap, which these edges don't allow for, so they may be out by a few tenths of an eV.", "Under this face, HgCdTe₂'s ordered cell has planes with unlike shares of Hg and Cd, where a random alloy's are alike. So its bare levels and the values belong to this ordering and ending, and needn't be the alloy's.", "HgCdTe₂ is a small ordered cell, which stands for a crystal whose mixed atoms are usually disordered. Its gap and band edges may differ from a random one's by a few tenths of an eV.", "Nothing tests how far the two crystals would react in time, or whether this interface could be grown. Other faces, endings or oxygen contents can give very different values."], "substrate": {"formula": "HgCdTe2", "space_group": "P-4m2", "lattice_lengths_A": [4.609, 4.609, 6.555], "face": "(100)", "cells_in_the_ending": 1, "outer_planes_before_relaxing": "CdTe, HgTe at 2.3 Å", "on_the_relaxed_bare_face": "each element's outermost atom lies at a depth of 0.0 Å for Te, 0.8 Å for Cd and 2.4 Å for Hg", "hse06_gap_eV": 0.43, "r2scan_rvv10_gap_without_spin_orbit_coupling_eV": 0.29, "spin_orbit_coupling_included": true, "bare_ionisation_energy_eV": 5.1, "bare_electron_affinity_eV": 4.67}, "film": {"formula": "Sr2Nb2O7", "space_group": "Cmc2_1", "lattice_lengths_A": [3.961, 26.652, 5.713], "face": "(010)", "cells_in_the_ending": 1, "outer_planes_before_relaxing": "SrO, O at 0.4 Å, Nb at 1.4 Å, O at 1.7 Å", "on_the_relaxed_bare_face": "each element's outermost atom lies at a depth of 0.0 Å for O, 0.7 Å for Sr and 1.3 Å for Nb", "note": "The lattice lengths are the unstrained crystal's, and the bare levels the strained film's.", "hse06_gap_eV": 4.05, "r2scan_rvv10_gap_without_spin_orbit_coupling_eV": 3.18, "spin_orbit_coupling_included": true, "bare_ionisation_energy_eV": 7.66, "bare_electron_affinity_eV": 3.6}, "fit": "4 cells of Sr₂Nb₂O₇(010) on 3 of HgCdTe₂(100), with [100] along [011], in 90.6 Å² and 236 atoms; the film is strained by +1.2% and −1.0% in the plane and +0.1% along its normal", "values": {"valence_offset_eV": -2.36, "conduction_offset_eV": 1.26, "work_of_separation_J_per_m2": 0.23, "shortest_distance_across_A": 3.21, "interface_dipole_eV": 0.2, "alignment": "straddling (type I), with the lower conduction edge in HgCdTe₂ and the higher valence edge in HgCdTe₂"}, "standard_errors": {"work_of_separation_J_per_m2": 0.01, "valence_offset_eV": 0.13, "conduction_offset_eV": 0.13, "interface_dipole_eV": 0.07, "shortest_distance_across_A": 0.03}, "definitions": {"valence_offset_eV": "The film's valence edge less the substrate's.", "conduction_offset_eV": "The film's conduction edge less the substrate's.", "work_of_separation_J_per_m2": "The energy to part the interface into two relaxed slabs, with the film still strained.", "shortest_distance_across_A": "The shortest distance between an atom of the substrate and one of the film.", "interface_dipole_eV": "How far joining raises the film's levels against the substrate's, from where a common vacuum level puts them.", "standard_errors": "Rough allowances for tied endings, a field in a slab, charge in r²SCAN's bands or a semimetal's gap on the k-mesh. They aren't statistical, and leave out the method's own error."}, "search": ["the learned potential PET-MAD, with D3's dispersion, relaxed 32 placings of 2 pairs of endings, and has a work of separation of 0.24 J/m² for this one", "HgCdTe₂ ends, before relaxing and in one cell of its face, in CdTe, HgTe at 2.3 Å", "Sr₂Nb₂O₇ ends, before relaxing and in one cell of its face, in SrO, O at 0.4 Å, Nb at 1.4 Å, O at 1.7 Å", "HgCdTe₂'s indices are on its ordered cell's axes, and its (100) is the (110) face of its parent zincblende"], "other_endings": ["in the same DFT with HgCdTe₂ ending in HgTe, CdTe at 2.3 Å, which ranks 0.01 J/m² behind: valence offset −2.11 eV, conduction offset +1.51 eV, dipole +0.34 eV and work of separation 0.22 J/m², with a bare ionisation energy of 5.21 eV for HgCdTe₂ and O–Te nearest across (its joined cell's furthest atom, of Hg, moved 0.73 Å)", "another pair of endings ties with the first, in this ranking or in the potential's alone, so its values could have come first"], "bonding": "shortest distance across 3.21 Å (O–Te, the film's atom first); contacts within 1.17 times their covalent radii and 0.7 Å of both atoms' shortest: Sr–Te 2.2 per nm² at 3.46–3.60 Å", "structure": {"cell_A": [[4.609, 6.555, 0.0], [-9.218, 6.555, 0.0], [0.0, 0.0, 64.0]], "symbols": "Hg Te Cd Te Hg Te Cd Te Hg Te Cd Te Hg Te Cd Te Hg Te Cd Te Hg Te Cd Te Hg Te Cd Te Hg Te Cd Te Hg Te Cd Te Hg Te Cd Te Hg Te Cd Te Hg Te Cd Te Hg Te Cd Te Hg Te Cd Te Hg Te Cd Te O Sr O Nb O O O Nb Sr O O O O Sr Nb O O O Nb O Sr O O Sr O Nb O O O Nb Sr O O O O Sr Nb O O O Nb O Sr O O Sr O Nb O O O Nb Sr O O O O Sr Nb O O O Nb O Sr O O Sr O Nb O O O Nb Sr O O O O Sr Nb O O O Nb O Sr O O Sr O Nb O O O Nb Sr O O O O Sr Nb O O O Nb O Sr O O Sr O Nb O O O Nb Sr O O O O Sr Nb O O O Nb O Sr O O Sr O Nb O O O Nb Sr O O O O Sr Nb O O O Nb O Sr O O Sr O Nb O O O Nb Sr O O O O Sr Nb O O O Nb O Sr O", "substrate_atoms": 60, "positions_from_the_learned_potential_A": [[-4.61, 6.11, 8.51], [-2.31, 11.33, 7.71], [-2.3, 9.91, 10.15], [-4.61, 8.26, 10.25], [-4.61, 6.56, 12.53], [-2.3, 11.46, 12.53], [-2.3, 9.83, 14.84], [-4.61, 8.2, 14.84], [-4.61, 6.56, 17.14], [-2.3, 11.46, 17.14], [-2.3, 9.83, 19.45], [-4.61, 8.2, 19.45], [-4.61, 6.56, 21.75], [-2.3, 11.46, 21.75], [-2.3, 9.83, 24.06], [-4.61, 8.2, 24.06], [-4.56, 6.62, 26.42], [-6.91, 5.0, 26.29], [-2.31, 9.53, 28.15], [-4.61, 8.13, 28.78], [-4.61, 12.66, 8.51], [2.3, 4.78, 7.71], [2.31, 3.36, 10.15], [0.0, 1.7, 10.25], [0.0, 0.0, 12.53], [2.3, 4.91, 12.53], [2.3, 3.28, 14.84], [-0.0, 1.65, 14.84], [0.0, 0.0, 17.14], [2.3, 4.91, 17.14], [2.3, 3.28, 19.45], [-0.0, 1.65, 19.45], [0.0, 0.0, 21.75], [2.3, 4.91, 21.75], [2.3, 3.28, 24.06], [-0.0, 1.65, 24.06], [-0.03, 0.07, 26.43], [2.26, 4.97, 26.32], [-6.97, 9.42, 28.11], [-0.04, 1.48, 28.83], [-0.0, 6.11, 8.51], [-2.31, 4.78, 7.71], [-2.3, 3.36, 10.15], [0.0, 8.26, 10.25], [0.0, 6.56, 12.53], [-2.3, 4.91, 12.53], [-2.3, 3.28, 14.84], [0.0, 8.2, 14.84], [0.0, 6.56, 17.14], [-2.3, 4.91, 17.14], [-2.3, 3.28, 19.45], [0.0, 8.2, 19.45], [0.0, 6.56, 21.75], [-2.3, 4.91, 21.75], [-2.3, 3.28, 24.06], [0.0, 8.2, 24.06], [-0.02, 6.72, 26.48], [-2.27, 4.95, 26.35], [-2.35, 2.88, 28.19], [-0.06, 8.09, 28.91], [-4.12, 2.97, 56.29], [-1.87, 3.83, 55.6], [-1.84, 1.35, 55.91], [-0.57, 0.44, 55.01], [-3.87, 5.25, 54.66], [-3.58, 2.57, 53.61], [-1.25, 0.93, 53.06], [-2.65, 1.95, 52.15], [-3.79, 5.21, 52.02], [-1.43, 3.51, 51.93], [-3.86, 2.76, 50.83], [-1.55, 1.12, 50.4], [-3.73, 5.14, 49.3], [-1.5, 3.59, 49.22], [-4.95, 3.63, 49.06], [-3.57, 2.56, 48.15], [-1.31, 0.95, 47.62], [-1.52, 3.57, 46.57], [-2.81, 2.05, 46.28], [-4.04, 2.91, 45.26], [0.48, 2.17, 45.1], [0.47, 4.62, 44.86], [-2.99, 4.63, 43.02], [-2.98, 2.18, 42.78], [-0.59, 2.92, 42.62], [0.65, 2.07, 41.6], [-4.97, 3.57, 41.32], [-2.46, 4.22, 40.27], [-0.11, 2.56, 39.73], [-1.5, 3.63, 38.82], [-2.65, 6.87, 38.67], [-2.58, 1.86, 38.59], [-2.7, 4.4, 37.49], [-0.4, 2.76, 37.06], [-2.63, 6.82, 35.9], [-2.63, 1.93, 35.85], [-3.81, 5.22, 35.74], [-2.41, 4.21, 34.83], [-0.19, 2.47, 34.28], [-0.34, 5.19, 33.32], [-1.72, 3.74, 32.88], [-2.93, 4.69, 31.93], [-0.69, 0.53, 32.19], [-0.64, 3.0, 31.63], [-8.73, 6.25, 56.29], [-6.47, 7.11, 55.6], [-6.45, 4.62, 55.91], [-5.17, 3.72, 55.01], [0.73, 1.97, 54.66], [-8.19, 5.85, 53.61], [-5.86, 4.21, 53.06], [-7.25, 5.23, 52.15], [0.82, 1.93, 52.02], [-6.04, 6.78, 51.93], [-8.47, 6.04, 50.83], [-6.16, 4.39, 50.4], [0.88, 1.87, 49.3], [-6.11, 6.86, 49.22], [-0.34, 0.36, 49.06], [-8.18, 5.84, 48.15], [-5.92, 4.23, 47.62], [-6.13, 6.85, 46.57], [-7.42, 5.33, 46.28], [-8.65, 6.19, 45.26], [-4.13, 5.45, 45.1], [-4.14, 7.9, 44.86], [-7.6, 7.9, 43.02], [-7.59, 5.46, 42.78], [-5.2, 6.2, 42.62], [-3.95, 5.35, 41.6], [-0.36, 0.29, 41.32], [-7.06, 7.5, 40.27], [-4.72, 5.84, 39.73], [-6.11, 6.91, 38.82], [1.96, 3.59, 38.67], [-7.19, 5.14, 38.59], [-7.31, 7.68, 37.49], [-5.01, 6.03, 37.06], [1.98, 3.54, 35.89], [-7.24, 5.2, 35.83], [0.81, 1.94, 35.74], [-6.98, 7.52, 34.83], [-4.87, 5.71, 34.31], [-4.89, 8.44, 33.16], [-6.31, 6.98, 32.88], [-7.53, 7.94, 31.99], [-5.25, 3.77, 32.42], [-5.35, 6.1, 31.61], [-1.82, 6.25, 56.29], [0.44, 7.11, 55.6], [0.47, 4.62, 55.91], [1.74, 3.72, 55.01], [-1.57, 8.53, 54.66], [-1.27, 5.85, 53.61], [1.05, 4.21, 53.06], [-0.34, 5.23, 52.15], [-1.48, 8.49, 52.02], [0.87, 6.78, 51.93], [-1.55, 6.04, 50.83], [0.75, 4.39, 50.4], [-1.43, 8.42, 49.3], [0.81, 6.86, 49.22], [-2.65, 6.91, 49.06], [-1.27, 5.84, 48.15], [1.0, 4.23, 47.62], [0.79, 6.85, 46.57], [-0.51, 5.33, 46.28], [-1.74, 6.19, 45.26], [2.78, 5.45, 45.1], [-1.84, 1.35, 44.86], [-0.69, 7.9, 43.02], [-0.68, 5.46, 42.78], [1.72, 6.2, 42.62], [2.96, 5.35, 41.6], [-2.67, 6.85, 41.32], [-0.15, 7.5, 40.27], [2.19, 5.84, 39.73], [0.81, 6.91, 38.82], [-4.95, 3.59, 38.67], [-0.28, 5.14, 38.59], [-0.4, 7.68, 37.49], [1.9, 6.03, 37.06], [-4.83, 3.47, 36.02], [-0.35, 5.22, 35.9], [-1.49, 8.52, 35.74], [-0.1, 7.48, 34.85], [2.24, 5.95, 34.28], [-2.82, 2.05, 33.17], [0.57, 6.97, 32.9], [-0.77, 7.82, 32.05], [1.6, 3.82, 32.41], [1.62, 6.23, 31.62], [-6.42, 9.52, 56.29], [-4.17, 10.38, 55.6], [-4.14, 7.9, 55.91], [-2.87, 7.0, 55.01], [3.04, 5.25, 54.66], [-5.88, 9.13, 53.61], [-3.56, 7.48, 53.06], [-4.95, 8.5, 52.15], [3.12, 5.21, 52.02], [-3.74, 10.06, 51.93], [-6.16, 9.32, 50.83], [-3.86, 7.67, 50.4], [3.18, 5.14, 49.3], [-3.8, 10.14, 49.22], [1.96, 3.63, 49.06], [-5.88, 9.12, 48.15], [-3.61, 7.51, 47.62], [-3.82, 10.13, 46.57], [-5.12, 8.61, 46.28], [-6.35, 9.47, 45.26], [-1.83, 8.73, 45.1], [-6.45, 4.62, 44.86], [-5.3, 11.18, 43.02], [-5.29, 8.73, 42.78], [-2.89, 9.48, 42.62], [-1.65, 8.63, 41.6], [1.94, 3.57, 41.32], [-4.76, 10.78, 40.27], [-2.42, 9.12, 39.73], [-3.8, 10.18, 38.82], [-0.34, 0.31, 38.67], [-4.88, 8.42, 38.59], [-5.01, 10.96, 37.49], [-2.7, 9.31, 37.06], [-0.23, 0.19, 35.99], [-4.93, 8.48, 35.87], [3.12, 5.24, 35.74], [-4.76, 10.72, 34.81], [-2.34, 9.31, 34.3], [-7.46, 5.33, 33.24], [-3.99, 10.28, 32.85], [-5.32, 11.11, 31.96], [-3.12, 7.16, 31.71], [-2.88, 9.64, 31.55]], "relaxed_positions_A": [[-4.61, 6.11, 8.51], [-2.31, 11.33, 7.71], [-2.3, 9.91, 10.15], [-4.61, 8.26, 10.25], [-4.61, 6.56, 12.53], [-2.3, 11.46, 12.53], [-2.3, 9.83, 14.84], [-4.61, 8.2, 14.84], [-4.61, 6.56, 17.14], [-2.3, 11.46, 17.14], [-2.3, 9.83, 19.45], [-4.61, 8.2, 19.45], [-4.61, 6.56, 21.75], [-2.3, 11.46, 21.75], [-2.3, 9.83, 24.06], [-4.61, 8.2, 24.06], [-4.58, 6.63, 26.44], [-6.9, 4.98, 26.31], [-2.31, 9.54, 28.23], [-4.63, 8.15, 28.79], [-4.61, 12.66, 8.51], [2.3, 4.78, 7.71], [2.31, 3.36, 10.15], [0.0, 1.7, 10.25], [0.0, 0.0, 12.53], [2.3, 4.91, 12.53], [2.3, 3.28, 14.84], [0.0, 1.65, 14.84], [0.0, 0.0, 17.14], [2.3, 4.91, 17.14], [2.3, 3.28, 19.45], [0.0, 1.65, 19.45], [0.0, 0.0, 21.75], [2.3, 4.91, 21.75], [2.3, 3.28, 24.06], [0.0, 1.65, 24.06], [-0.0, 0.08, 26.44], [2.26, 4.99, 26.3], [-6.98, 9.43, 28.06], [-0.02, 1.47, 28.84], [-0.0, 6.11, 8.51], [-2.31, 4.78, 7.71], [-2.3, 3.36, 10.15], [0.0, 8.26, 10.25], [0.0, 6.56, 12.53], [-2.3, 4.91, 12.53], [-2.3, 3.28, 14.84], [0.0, 8.2, 14.84], [0.0, 6.56, 17.14], [-2.3, 4.91, 17.14], [-2.3, 3.28, 19.45], [0.0, 8.2, 19.45], [0.0, 6.56, 21.75], [-2.3, 4.91, 21.75], [-2.3, 3.28, 24.06], [0.0, 8.2, 24.06], [-0.03, 6.75, 26.49], [-2.28, 4.95, 26.35], [-2.32, 2.87, 28.2], [-0.04, 8.09, 28.93], [-4.14, 2.98, 56.28], [-1.88, 3.84, 55.59], [-1.85, 1.36, 55.9], [-0.58, 0.45, 55.0], [-3.89, 5.26, 54.65], [-3.59, 2.58, 53.6], [-1.27, 0.94, 53.05], [-2.66, 1.96, 52.14], [-3.8, 5.22, 52.01], [-1.45, 3.52, 51.92], [-3.87, 2.78, 50.81], [-1.57, 1.13, 50.39], [-3.75, 5.16, 49.29], [-1.51, 3.6, 49.21], [-4.97, 3.65, 49.05], [-3.59, 2.58, 48.14], [-1.32, 0.96, 47.61], [-1.53, 3.58, 46.55], [-2.83, 2.07, 46.27], [-4.06, 2.93, 45.25], [0.46, 2.18, 45.09], [0.45, 4.64, 44.85], [-3.01, 4.64, 43.01], [-3.0, 2.19, 42.77], [-0.6, 2.93, 42.61], [0.64, 2.09, 41.59], [-4.99, 3.58, 41.31], [-2.47, 4.23, 40.25], [-0.13, 2.58, 39.72], [-1.51, 3.64, 38.81], [-2.66, 6.88, 38.66], [-2.59, 1.88, 38.57], [-2.72, 4.41, 37.48], [-0.41, 2.77, 37.05], [-2.65, 6.83, 35.9], [-2.64, 1.93, 35.84], [-3.83, 5.21, 35.73], [-2.42, 4.23, 34.81], [-0.22, 2.46, 34.29], [-0.31, 5.16, 33.31], [-1.7, 3.72, 32.88], [-2.9, 4.67, 31.92], [-0.65, 0.5, 32.25], [-0.63, 2.96, 31.61], [-8.74, 6.26, 56.28], [-6.49, 7.12, 55.59], [-6.46, 4.64, 55.9], [-5.19, 3.73, 55.0], [0.72, 1.99, 54.65], [-8.2, 5.86, 53.6], [-5.88, 4.22, 53.05], [-7.27, 5.24, 52.14], [0.8, 1.95, 52.01], [-6.06, 6.8, 51.92], [-8.48, 6.05, 50.81], [-6.18, 4.41, 50.39], [0.86, 1.88, 49.29], [-6.12, 6.88, 49.21], [-0.36, 0.37, 49.05], [-8.2, 5.85, 48.14], [-5.93, 4.24, 47.61], [-6.14, 6.86, 46.55], [-7.44, 5.34, 46.27], [-8.67, 6.2, 45.25], [-4.15, 5.46, 45.09], [-4.16, 7.91, 44.85], [-7.62, 7.92, 43.01], [-7.61, 5.47, 42.77], [-5.21, 6.21, 42.61], [-3.97, 5.36, 41.59], [-0.38, 0.3, 41.31], [-7.08, 7.51, 40.25], [-4.74, 5.85, 39.72], [-6.12, 6.92, 38.81], [1.94, 3.6, 38.66], [-7.2, 5.15, 38.57], [-7.33, 7.69, 37.48], [-5.02, 6.05, 37.05], [1.96, 3.55, 35.89], [-7.26, 5.2, 35.83], [0.79, 1.93, 35.73], [-7.0, 7.54, 34.81], [-4.88, 5.72, 34.31], [-4.87, 8.42, 33.16], [-6.29, 6.95, 32.88], [-7.51, 7.93, 31.98], [-5.21, 3.74, 32.41], [-5.34, 6.09, 31.59], [-1.83, 6.26, 56.28], [0.42, 7.12, 55.59], [0.45, 4.64, 55.9], [1.72, 3.73, 55.0], [-1.59, 8.54, 54.65], [-1.29, 5.86, 53.6], [1.03, 4.22, 53.05], [-0.36, 5.24, 52.14], [-1.5, 8.5, 52.01], [0.86, 6.8, 51.92], [-1.57, 6.05, 50.81], [0.74, 4.41, 50.39], [-1.44, 8.43, 49.29], [0.79, 6.88, 49.21], [-2.66, 6.92, 49.05], [-1.28, 5.85, 48.14], [0.98, 4.24, 47.61], [0.77, 6.86, 46.55], [-0.52, 5.34, 46.27], [-1.75, 6.2, 45.25], [2.77, 5.46, 45.09], [-1.85, 1.36, 44.85], [-0.7, 7.92, 43.01], [-0.69, 5.47, 42.77], [1.7, 6.21, 42.61], [2.94, 5.36, 41.59], [-2.68, 6.86, 41.31], [-0.17, 7.51, 40.25], [2.18, 5.85, 39.72], [0.79, 6.92, 38.81], [-4.97, 3.6, 38.66], [-0.29, 5.15, 38.57], [-0.42, 7.69, 37.48], [1.89, 6.05, 37.05], [-4.85, 3.48, 36.0], [-0.36, 5.22, 35.89], [-1.5, 8.51, 35.73], [-0.12, 7.48, 34.84], [2.24, 5.98, 34.28], [-2.83, 2.05, 33.18], [0.59, 6.95, 32.9], [-0.76, 7.79, 32.05], [1.62, 3.81, 32.34], [1.64, 6.24, 31.6], [-6.44, 9.54, 56.28], [-4.18, 10.39, 55.59], [-4.16, 7.91, 55.9], [-2.89, 7.01, 55.0], [3.02, 5.26, 54.65], [-5.9, 9.14, 53.6], [-3.57, 7.5, 53.05], [-4.97, 8.52, 52.14], [3.11, 5.22, 52.01], [-3.75, 10.07, 51.92], [-6.18, 9.33, 50.81], [-3.87, 7.68, 50.39], [3.17, 5.16, 49.29], [-3.82, 10.15, 49.21], [1.95, 3.65, 49.05], [-5.89, 9.13, 48.14], [-3.63, 7.52, 47.61], [-3.84, 10.14, 46.55], [-5.13, 8.62, 46.27], [-6.36, 9.48, 45.25], [-1.84, 8.74, 45.09], [-6.46, 4.64, 44.85], [-5.31, 11.19, 43.01], [-5.3, 8.74, 42.77], [-2.91, 9.49, 42.61], [-1.67, 8.64, 41.59], [1.93, 3.58, 41.31], [-4.78, 10.79, 40.25], [-2.43, 9.13, 39.72], [-3.82, 10.2, 38.81], [-0.36, 0.32, 38.66], [-4.9, 8.43, 38.57], [-5.02, 10.97, 37.48], [-2.72, 9.32, 37.05], [-0.24, 0.19, 35.98], [-4.94, 8.48, 35.86], [3.11, 5.23, 35.73], [-4.78, 10.73, 34.79], [-2.35, 9.31, 34.3], [-7.46, 5.33, 33.23], [-3.97, 10.25, 32.85], [-5.29, 11.08, 31.95], [-3.09, 7.13, 31.71], [-2.86, 9.63, 31.53]], "largest_force_eV_per_A": 0.038}, "run_times": ["structure search with the learned potential PET-MAD and D3 (236 atoms): 777 s on 16 vCPUs (AMD EPYC).", "r²SCAN+rVV10 potentials and edges of a bulk crystal in our DFT code, 2 runs (4 to 22 atoms): 4 to 8 s each on 16 vCPUs (AMD EPYC).", "HSE06 band edges of a bulk crystal in our DFT code (4 atoms): 8 s on 16 vCPUs (AMD EPYC).", "HSE06 band edges of a bulk crystal in our DFT code (22 atoms): 18 s on 60 vCPUs (AMD EPYC).", "r²SCAN+rVV10 relaxation of a slab in our DFT code, 5 runs (60 to 236 atoms): 75 to 1,330 s each on 16 vCPUs (AMD EPYC).", "r²SCAN+rVV10 single point of a slab in our DFT code, 2 runs (236 atoms): 392 to 443 s each on 60 vCPUs (AMD EPYC).", "r²SCAN+rVV10 single point of a slab in our DFT code, 3 runs (60 to 176 atoms): 79 to 214 s each on 16 vCPUs (AMD EPYC)."]}